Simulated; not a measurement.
{"formula": "Li8GdO6", "space_group": "R-3", "property": "magnetic ground state among collinear orders", "method": {"name": "r²SCAN", "program": "dft", "known_error": "On compounds whose moments are Gd's in our tests, it told rightly whether a magnet has a net moment or is an antiferromagnet in 74 of 88, and gave a net moment to 14 of the 68 antiferromagnets. Its competing phases and elements may have used any of our builds. Put on one zero, their energies agreed within 0.13 meV per atom in nine of ten, but about one magnetic run in fifty ended in another state."}, "notes": ["The moments are spins alone, and a site's is that within a sphere whose radius is about 0.4 of its atom's shortest bond.", "The polarisation is averaged over about 0.1 eV.", "Without a U, r²SCAN can turn an insulating oxide or halide with moments into a metal.", "r²SCAN can choose the wrong magnetic order in a metal."], "caution": "Some of these results are doubtful; see the notes after them.", "structure": {"cell": {"a": 5.567, "c": 16.035}, "sites": [["Li", "6c", 0, 0, 0.3566], ["Li", "18f", 0.0163, 0.3112, 0.2101], ["Gd", "3a", 0, 0, 0], ["O", "18f", 0.0041, 0.3553, 0.753]], "relaxed_in": "r²SCAN", "starting_structure": "a guess, made by putting other elements into another crystal's structure, and relaxing or resizing it with learned potentials"}, "values": {"magnetic_order": "ferromagnetic", "kind_of_order_is_decided_in_this_method": true, "net_moment_μB_per_formula_unit": 6.0, "magnetisation_T": 0.49, "site_moments_μB": {"Gd": 6.7, "O": -0.14}, "spin_polarisation_at_fermi_level_percent": 100, "whole_band_gap_of_the_insulating_spin_eV": 5.25, "list_of_orders": [{"order": "parallel spins", "energy_meV_per_magnetic_atom": 0}, {"order": "spins opposed in 1/3 of the Gd–Gd pairs at 5.57 Å and 1/6 at 6.24 Å", "energy_meV_per_magnetic_atom": 19.8}, {"order": "spins opposed in 2/3 of the Gd–Gd pairs at 5.57 Å and 1/3 at 6.24 Å", "energy_meV_per_magnetic_atom": 36}, {"order": "spins opposed in none of the Gd–Gd pairs at 5.57 Å and all at 6.24 Å", "energy_meV_per_magnetic_atom": 40}]}, "ground_state": {"method": "r²SCAN", "program": "dft", "energy_above_hull_meV_per_atom": 72}, "notes_on_the_results": {"notes": ["By their coarse meshes of k-points, the list's energies can be several meV off.", "This is the lowest state found from seven collinear starts. The list's distances and energies, per Gd, are from rougher runs with fewer k-points, on the structure relaxed from parallel spins. With the two compared states relaxed and with the full k-points, the best other state of short period (spins opposed in 2/3 of the pairs at 5.57 Å and 1/3 at 6.24 Å) lies 24 meV per Gd higher. An order that turns over less often, as with two layers up and two down, or unevenly, as with one spin in four, lies closer to parallel spins, at +16.9 meV per Gd with the full k-points, but isn't counted as the best other state. The list leaves out further states, from +51 up.", "The ground state's Fermi level lies about 0.2 eV below a gap of about 4.5 eV, with 1 hole between them for every 15 atoms. It is a half-metal, with its gap in the minority spin."]}}